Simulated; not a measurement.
{"property": "local vibrational modes of a defect", "host": "bixbyite Y₂O₃", "formula": "Y2O3", "defect": "Ge on a site of Y paired with N on a site of O", "symbol": "Ge_Y–N_O", "charge": "+1", "space_group_of_the_host": "Ia-3", "series": ["Local modes of N on a site of O paired with another defect, in bixbyite Y₂O₃", "Local modes of Ge_Y–N_O in bixbyite Y₂O₃, by charge", "Local modes of Ge_Y–N_O(+1) across hosts"], "method": "Every value is calculated by DFT, and not measured, in the plane-wave PAW program VASP 6.6.1, and is in the meta-GGA r²SCAN unless it's under another method's name. The cell has 80 sites, on the lattice of r²SCAN in our DFT code, with one mean-value k-point, a cutoff of 500 eV and the PAW files Ge_d, N_GW_new, O_GW_new and Y_sv. Its charge has a uniform background, and its forces no correction for that. Each run began with a rough one in PBEsol, from neutral atoms, whose mismatch in charge can set off a BRMIX warning there. The form and spin that it starts from were the lowest at this charge in HSE06, in a search of many sites, shapes and spins in our DFT code, on an earlier build, in which this charge is stable for some Fermi levels. That leaves out states whose carrier spreads into the host's bands. Such a search misses a lower form in about 4% of cases. r²SCAN relaxed that start, and moved the light atom (N#1) by ±0.02 Å along three axes. The other force constants began as the perfect supercell's in r²SCAN, with guessed springs for new bonds. Those that a local mode needs were then calculated, by further moves along it, until at least 95% of it lay along calculated moves. That analysis is by our own code. To compare methods, the screened hybrid HSE06 and the GGAs PBEsol and RPBE were each set to relax the defect in that cell, and to move it there along the highest of those modes, up to three (only the highest of a degenerate set), allowing for a small change in their shape. All keep that one lattice. Each method's own would change its values. There is no dispersion term, spin–orbit coupling, temperature or zero-point expansion of the lattice.", "lab_check": "For modes of heavier atoms, r²SCAN passed a check against 45 measured lines in semiconductors, with none in an oxide. It found no mode for one. Its harmonic values of the rest were 2.0% off on average and 9% at worst, and its changes between defects in one host were 8% off, with the right sign in 269 of the 270 that were over 3%. HSE06 was about 2% off, and PBEsol and RPBE 3 to 4% too low. Over both H and heavier atoms, 45 isotope shifts were 4.6% off. Most of the measured lines were read in abstracts, reviews and tables, and no mode in a gap of the host's bands was among them.", "known_error": "In 95 defects in oxides, nitrides and other crystals with wide gaps, a cell of about twice this size changed local modes by 0.5% on average and 2.6% at most, but for one that relaxed otherwise. A 2×2×2 k-mesh changed those of about 120 defects by 0.2% on average and 3% at most. Harder PAW files at 950 eV changed 115 defects' modes by 0.5% on average and 7% at most. Moving every atom changed three defects' by at most 0.2%. A mode near a band's edge can count as local in one cell and not in another, and one can be missed if it's weakly localised, above all in a gap, or if it lies mostly on a displaced neighbour. Under 1,000 cm⁻¹ HSE06's values, which come from its forces, are now and then rough. ", "definitions": "A local mode here lies outside the perfect crystal's phonon bands (over 1% above their top, or in a gap and 2.5% clear of them), and has at least 30% of its kinetic energy on the light atoms and their neighbours. The defect's other atoms may have modes of their own, which are given apart, and only where they were calculated and lie over 2% above the bands. The point group is that of the atoms within about 3 Å of the defect, to 0.05 Å. Modes that it makes degenerate are given as one, at their mean, since the cell's shape and its k-points can split them, and can lower the point group too. Wavenumbers are harmonic unless they're called anharmonic, and are for each element's commonest isotope. Whether a mode shows in infrared absorption or Raman scattering isn't calculated. A light atom's force constants and own wavenumbers are with every other atom held, along its three principal axes, and aren't lines of a spectrum. Its quartiles are those of the wavenumbers among which its kinetic energy along that axis is shared once all atoms move. Inside the host's bands these are rough, since they rest mostly on the perfect crystal's force constants, and are no sharp lines. A small v is a vacancy.", "structure_in_r²SCAN": {"shape": "One Ge lies 0.31 Å from a 6-fold site of Y, with 3 O at 1.82 to 1.84 Å and 1 N at 1.86 Å. One N lies 0.60 Å from a 4-fold site of O, with 1 Ge at 1.86 Å, 3 Y at 2.52 to 2.63 Å and 7 O at 2.73 to 3.20 Å. Those two atoms are 1.86 Å apart.", "point_group": "C1", "atoms_Å": {"N#1": "0.000 0.000 0.000", "Ge#2": "0.774 1.131 1.265", "Y#3": "0.860 -1.896 -1.429", "Y#4": "-1.874 -1.550 0.914", "Y#5": "-1.863 1.197 -1.416", "O#6": "-0.850 -0.504 2.540", "O#7": "1.927 2.094 0.209", "O#8": "-0.960 2.834 -0.286", "O#9": "1.971 0.214 2.291", "O#10": "-0.463 -3.087 0.050", "O#11": "-0.055 2.273 2.430"}, "largest_force_left_eV/Å": 0.007}, "electrons_in_r²SCAN": {"net_spin_μB": 1, "moments_in_the_atoms'_spheres_μB": {"N#1": 0.6, "O#6": 0.09}, "least_gap_within_one_spin_at_the_k_point_eV": 1.62, "energies_of_other_net_spins_above_it_unrelaxed_eV": {"3 μB": 4.11}}, "top_of_the_host's_phonon_bands_in_r²SCAN": "619 cm⁻¹, from the force constants of a perfect cell of 160 sites. Those lack the long-range field of the longest longitudinal optical waves, which may lie higher, or in a gap. Without that field a gap among the optical bands can also close, and a mode in it then isn't listed.", "local_modes": [{"r²SCAN_wavenumber_cm⁻¹": 670, "degeneracy": 1, "lies": "8% above the host's phonon bands", "shares_of_its_kinetic_energy": {"N#1": 0.35, "O#9": 0.33, "O#7": 0.21, "Ge#2": 0.03}, "moves_for_a_longest_of_1": {"N#1": "-0.46 -0.64 -0.62", "Ge#2": "-0.06 0.09 0.07", "O#6": "-0.06 -0.11 -0.01", "O#7": "0.44 0.43 -0.41", "O#8": "0.01 0.00 -0.15", "O#9": "0.59 -0.44 0.54", "O#11": "-0.10 0.12 0.11"}, "changes_of_bonds_with_those_moves": {"N#1–Ge#2": 1.07, "N#1–Y#3": -0.69, "N#1–Y#4": -0.5, "N#1–Y#5": -0.38, "N#1–O#6": 0.34, "N#1–O#7": 1.4, "N#1–O#8": 0.41, "N#1–O#9": 1.58, "N#1–O#10": -0.72}, "direction_of_N#1's_move": "8° from a ⟨111⟩ direction", "isotopes_in_r²SCAN": [{"change": "¹⁵N in place of ¹⁴N at N#1", "wavenumber_cm⁻¹": 665, "shift_cm⁻¹": -4.4}], "by_method_cm⁻¹": {"r²SCAN": 670, "HSE06": 677, "PBEsol": 643, "RPBE": 646}, "methods'_range_as_%_of_their_mean": 5.1}, {"r²SCAN_wavenumber_cm⁻¹": 657, "degeneracy": 1, "lies": "6% above the host's phonon bands", "motion": "It mainly stretches Ge#2–N#1.", "shares_of_its_kinetic_energy": {"O#9": 0.26, "N#1": 0.25, "Ge#2": 0.11, "O#11": 0.04, "O#6": 0.04, "O#8": 0.03}, "moves_for_a_longest_of_1": {"N#1": "-0.46 -0.66 -0.59", "Ge#2": "0.15 0.07 0.23", "O#6": "-0.13 -0.09 -0.32", "O#7": "-0.06 -0.05 0.03", "O#8": "0.08 -0.17 -0.28", "O#9": "-0.63 0.44 -0.56", "O#10": "-0.07 0.13 -0.08", "O#11": "0.17 -0.27 -0.24"}, "changes_of_bonds_with_those_moves": {"N#1–Ge#2": 1.26, "N#1–Y#3": -0.67, "N#1–Y#4": -0.5, "N#1–Y#5": -0.33, "N#1–O#7": 0.77, "N#1–O#8": 0.26, "N#1–O#10": -0.84}, "direction_of_N#1's_move": "8° from a ⟨111⟩ direction", "isotopes_in_r²SCAN": [{"change": "¹⁵N in place of ¹⁴N at N#1", "wavenumber_cm⁻¹": 650, "shift_cm⁻¹": -6.6}, {"change": "¹⁸O in place of ¹⁶O at O#9", "wavenumber_cm⁻¹": 644, "shift_cm⁻¹": -12.2}], "by_method_cm⁻¹": {"r²SCAN": 657, "HSE06": 661, "PBEsol": 622, "RPBE": 632}, "methods'_range_as_%_of_their_mean": 6.1}, {"r²SCAN_wavenumber_cm⁻¹": 637, "degeneracy": 1, "lies": "3% above the host's phonon bands, but so near them that the longest longitudinal optical waves, which the cell lacks, may reach it", "shares_of_its_kinetic_energy": {"O#7": 0.22, "N#1": 0.12, "O#8": 0.12, "Ge#2": 0.06, "O#11": 0.02, "O#9": 0.02}, "moves_for_a_longest_of_1": {"N#1": "-0.34 -0.54 -0.49", "Ge#2": "0.16 0.15 -0.07", "O#6": "-0.02 0.01 0.06", "O#7": "-0.60 -0.57 0.56", "O#8": "-0.42 0.15 0.60", "O#9": "0.17 -0.15 0.19", "O#10": "-0.06 0.08 -0.01", "O#11": "-0.20 0.21 0.15"}, "changes_of_bonds_with_those_moves": {"N#1–Ge#2": 0.91, "N#1–Y#3": -0.57, "N#1–Y#4": -0.4, "N#1–Y#5": -0.25, "N#1–O#6": 0.31, "N#1–O#7": -0.12, "N#1–O#8": 0.57, "N#1–O#9": 0.88, "N#1–O#10": -0.65}, "isotopes_in_r²SCAN": [{"change": "¹⁵N in place of ¹⁴N at N#1", "wavenumber_cm⁻¹": 633, "shift_cm⁻¹": -4.2}], "by_method_cm⁻¹": {"r²SCAN": 637, "HSE06": 639, "PBEsol": 610, "RPBE": 621}, "methods'_range_as_%_of_their_mean": 4.7}, {"r²SCAN_wavenumber_cm⁻¹": 630, "degeneracy": 1, "lies": "2% above the host's phonon bands, but so near them that the longest longitudinal optical waves, which the cell lacks, may reach it", "motion": "It's mostly a motion of other atoms, with under a tenth of its kinetic energy on N#1.", "shares_of_its_kinetic_energy": {"O#7": 0.17, "O#11": 0.17, "O#8": 0.16, "O#9": 0.05, "Ge#2": 0.05}, "moves_for_a_longest_of_1": {"N#1": "-0.08 -0.13 -0.02", "Ge#2": "0.07 -0.24 0.04", "O#6": "-0.19 0.05 0.01", "O#7": "0.63 0.63 -0.45", "O#8": "-0.32 0.50 0.78", "O#9": "-0.36 0.27 -0.32", "O#10": "-0.02 -0.14 0.02", "O#11": "-0.49 0.71 0.49"}, "changes_of_bonds_with_those_moves": {"N#1–Y#3": -0.11, "N#1–Y#4": -0.16, "N#1–O#7": 1.01, "N#1–O#8": 0.59, "N#1–O#9": -0.38}}], "light_atoms_in_r²SCAN": [{"atom": "N#1", "neighbours_Å": {"Ge#2": 1.865, "Y#3": 2.525, "Y#4": 2.599, "Y#5": 2.628, "O#6": 2.725, "O#7": 2.853, "O#8": 3.006, "O#9": 3.03, "O#10": 3.121}, "principal_axes": [{"axis": "-0.44 -0.66 -0.61", "force_constant_eV/Å²": 19.1, "own_wavenumber_cm⁻¹": 609, "quartiles_cm⁻¹": [600, 660, 670]}, {"axis": "0.08 -0.71 0.70", "force_constant_eV/Å²": 5.39, "own_wavenumber_cm⁻¹": 323, "quartiles_cm⁻¹": [260, 300, 380]}, {"axis": "-0.89 0.26 0.37", "force_constant_eV/Å²": 4.99, "own_wavenumber_cm⁻¹": 311, "quartiles_cm⁻¹": [270, 280, 340]}]}], "bonds_by_method_Å": {"N#1–Ge#2": {"r²SCAN": 1.865, "HSE06": 1.864, "PBEsol": 1.865, "RPBE": 1.873}}, "host_crystal": {"primitive_cell_Å": ["5.3045 5.3045 5.3045", "5.3045 -5.3045 -5.3045", "-5.3045 5.3045 -5.3045"], "supercell_matrices": {"80 sites": [[1, 0, 1], [0, 1, 1], [-1, -1, 0]]}}, "run_times": ["r²SCAN relaxation, force constants and local modes, in VASP, in the small cell (80 atoms): 7,267 s on 16 vCPUs (AMD EPYC).", "HSE06 relaxation and displacements, in VASP, in the small cell (80 atoms): 9,127 s on 32 vCPUs (AMD EPYC).", "PBEsol relaxation and displacements, in VASP, in the small cell (80 atoms): 1,370 s on 16 vCPUs (Intel Xeon).", "RPBE relaxation and displacements, in VASP, in the small cell (80 atoms): 1,665 s on 16 vCPUs (Intel Xeon).", "r²SCAN single point at another spin, in VASP, in the small cell (80 atoms): 303 s on 16 vCPUs (Intel Xeon)."]}